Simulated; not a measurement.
{"formula": "KNbCl6", "space_group": "C2/c", "property": "effective masses", "method": {"name": "r²SCAN+rVV10 without spin–orbit coupling or phonons, as the bare bands' conductivity masses, averaged over each edge's carriers at 300 K", "program": "The DFT code and BoltzTraP2 26.3.1"}, "notes": ["A carrier's mass is the harmonic mean over directions.", "The distance to the next band is the least at one k-point, among the states within 0.1 eV of the edge.", "Coordinates of k are in the reciprocal axes of the conventional cell.", "The remaining notes are on the crystal's structure and ground state.", "The gap of a halide in r²SCAN+rVV10 is typically 25 to 35% too narrow, by our tests."], "caution": "Some of these results are doubtful; see the notes after them.", "structure": {"cell": {"a": 11.72, "b": 6.1, "c": 11.819, "beta": 101.79}, "sites": [["K", "4e", 0, 0.0901, 0.25], ["Nb", "4c", 0.25, 0.25, 0], ["Cl", "8f", 0.0759, 0.4049, 0.8934], ["Cl", "8f", 0.1447, 0.0662, 0.5319], ["Cl", "8f", 0.2135, 0.4081, 0.1717]], "relaxed_in": "r²SCAN+rVV10", "starting_structure": "a guess, made by putting other elements into another crystal's structure, and relaxing or resizing it with learned potentials"}, "values": {"electron_mass_mₑ": 3.2, "electron_masses_by_direction_mₑ": {"along b": 2.9, "at 2° from c": 3.0, "at 2° from the normal to the bc plane": 4.0}, "electron_density_of_states_mass_mₑ": 4.2, "effective_density_of_conduction_states_at_300_K_per_cm3": 2.2e+20, "conduction_bottom_at": "zone-boundary point k = (0.5, 0.5, −0.5)", "distance_to_the_next_conduction_band_eV": 0.0, "hole_mass_mₑ": 5.1, "hole_masses_by_direction_mₑ": {"at 3° from the normal to the bc plane": 3.2, "at 3° from c": 6.9, "along b": 7.7}, "hole_density_of_states_mass_mₑ": 13, "effective_density_of_valence_states_at_300_K_per_cm3": 1.2e+21, "valence_top_at": "near k = (0.15, 0.18, −0.38)", "distance_to_the_next_valence_band_eV": 0.0}, "ground_state": {"method": "r²SCAN+rVV10", "program": "dft", "energy_above_hull_meV_per_atom": 0, "magnetic_order": "none"}, "notes_on_the_results": {"notes": ["HSE06 puts the valence top at Γ, so the holes' masses may differ from these."], "on_the_method": {"known_error": "We have no test on bands as narrow as its electrons' and holes', whose masses depend strongly on the functional, and whose real carriers often hop as small polarons."}}, "run_times": {"this_property": ["r²SCAN+rVV10 single point with band energies, 6 runs (16 atoms, 24 k-points): from 9 s (bands at 44 k-points) to 74 s (bands at 320 k-points) on 16 vCPUs (Intel Xeon), summing to 2.6 min.", "r²SCAN+rVV10 single point with band energies (16 atoms, 24 k-points, bands at 1 k-point): 16 s on 4 vCPUs (Intel Xeon).", "BoltzTraP2, band interpolation and Boltzmann transport (16 atoms, 16 bands, 633 irreducible k-points): 40 s on 4 vCPUs (AMD EPYC).", "Together these used 45 vCPU-minutes."]}}